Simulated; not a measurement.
{"formula": "GeNb2O6", "space_group": "Cc", "property": "Bader charges", "method": {"name": "r²SCAN, with Bader's analysis of the density", "program": "our DFT code", "known_error": "In our tests on over 100 crystals, our DFT code's and VASP's mean charges of an element differed by 0.01 e in the median, and by about 0.3 e at most, in perchlorates, where our DFT code's match a calculation with all the electrons."}, "notes": ["Sites are numbered by element in the order of the structure's list, and are given only where an element's atoms differ by 0.05 e or more.", "A Bader charge is not an oxidation state: in a salt it's usually smaller, and in an alloy it also counts how the atoms share the space.", "Our own script averages the atoms' charges, and gives any maximum of the density on a bond between two like atoms of a non-metal or metalloid to those atoms.", "The remaining notes are on the crystal's structure and ground state.", "The gap in r²SCAN is typically 20 to 30% too narrow, by our tests."], "values": {"mean_charges_e": {"Ge": 1.43, "Nb": 2.87, "O": -1.2}, "charges_of_unlike_sites_e": {"O1": -1.26, "O2": -1.12, "O3": -1.24, "O4": -1.26, "O5": -1.13, "O6": -1.17}, "mean_basin_volumes_Å3": {"Ge": 17.5, "Nb": 9.2, "O": 13.1}}, "structure": {"cell": {"a": 16.863, "b": 4.877, "c": 5.574, "beta": 90}, "sites": [["Ge", "4a", 0, 0.1894, 0], ["Nb", "4a", 0.1627, 0.2457, 0.3804], ["Nb", "4a", 0.3255, 0.2567, 0.0233], ["O", "4a", 0.0599, 0.0771, 0.2945], ["O", "4a", 0.1321, 0.4588, 0.6308], ["O", "4a", 0.2084, 0.0611, 0.0457], ["O", "4a", 0.2714, 0.4372, 0.3423], ["O", "4a", 0.3483, 0.0415, 0.7599], ["O", "4a", 0.4214, 0.4251, 0.0756]], "relaxed_in": "r²SCAN", "starting_structure": "a guess, made by putting other elements into another crystal's structure, and relaxing or resizing it with learned potentials"}, "ground_state": {"method": "r²SCAN", "program": "our DFT code", "energy_above_hull_meV_per_atom": 17, "magnetic_order": "none"}, "run_times": {"this_property": ["Our DFT code, r²SCAN single point with Bader charges (18 atoms, 192 k-points): 20 s on 16 vCPUs (Intel Xeon)."]}}